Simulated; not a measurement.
{"series": "Wet etching by F⁻, with 3 further water molecules: Ge–H, with H or SiH₃ on the centre", "what_changes": "the number of SiH₃ groups on the centre", "about": "These values are gathered from the members' own records, and the series may have further members that aren't given here. A pair of members is compared in the methods that have both. The methods disagree on it if two put it in opposite orders, each by more than any stated margin, and it's otherwise too close to tell if one is within that margin. Signs are counted likewise. A percentage is null where the mean size is within the margin. Agreement between methods doesn't show that they're right.", "quantities": [{"quantity": "the free-energy barrier at 25 °C, in kJ/mol, as the largest rise from the separate reactants, their complex or an intermediate", "methods_and_checks": ["Each cluster is a free molecule, whose name gives the bond that breaks after a dash, or as atoms 1 and 2 of its SMILES, and one step's rate isn't a film's etch rate. The functionals' values are def2-TZVPD single points by PySCF 2.15.1, in SMD water unless another continuum is named, on B3LYP-D4's structures, which a learned potential proposed, and with B3LYP-D4's vibrations. Any CCSD(T) is Psi4 1.11's DLPNO, with MP2's correction to the basis limit and ωB97M-V's solvation. The separate reactants are the cluster alone, and the etchant with its waters, each at 1 mol/L but for water, which is pure. Every method's barrier is along the path whose top is the lowest found by ωB97M-V, though it may start from a minimum beside that path, and every method's highest free energy is on that same path, which needn't be the lowest by the other methods. These calculations missed their check against measurements. ωB97M-V's barriers are 13 kJ/mol (17%) off on average for molecules in water, and order 49 of 53 clearly different pairs rightly, but its differences are about as far off as the measured ones are large. Against films' etch rates it's 27 kJ/mol (30%) off for Si, Ge and their compounds, and 44 (54%) too low for metals' oxides. It orders only 24 of 35 clear pairs of films rightly, and wrongly makes nitride faster than silica in dilute HF, and Ge slower than Si in H₂O₂."], "members": [{"member": "GeH₃–H", "note": "Direct.", "ωB97M-V": 170.6, "PBE0-D3(BJ)": 161.1, "r²SCAN-D4": 151.9, "LC-ωPBE-D3(BJ)": 174.8, "CCSD(T)": 185.4, "ωB97M-V in C-PCM": 165.8}, {"member": "GeH₂(SiH₃)–H", "note": "Direct.", "ωB97M-V": 169.9, "PBE0-D3(BJ)": 161.8, "r²SCAN-D4": 151.9, "LC-ωPBE-D3(BJ)": 174.5, "CCSD(T)": 186.1, "ωB97M-V in C-PCM": 166.2}, {"member": "Ge(SiH₃)₃–H", "note": "Direct. Its record lists a doubt.", "ωB97M-V": 183.2, "PBE0-D3(BJ)": 188.0, "r²SCAN-D4": 180.9, "LC-ωPBE-D3(BJ)": 195.7, "ωB97M-V in C-PCM": 184.7}], "agreement": {"margin": 4.0, "all methods": {"on_each_member's_sign": {"agree": 3, "disagree": 0}, "on_each_pair's_order": {"agree": 2, "disagree": 0, "too_close_to_tell": 1}}, "PBE0-D3(BJ) against ωB97M-V": {"on_each_member's_sign": {"agree": 3, "disagree": 0}, "on_each_pair's_order": {"agree": 2, "disagree": 0, "too_close_to_tell": 1}, "mean_difference": -4.27, "mean_absolute_difference_as_percent_of_the_mean_size": 4.3, "mean_absolute_difference_in_changes_between_members_as_percent_of_their_mean_size": 107.5}, "r²SCAN-D4 against ωB97M-V": {"on_each_member's_sign": {"agree": 3, "disagree": 0}, "on_each_pair's_order": {"agree": 2, "disagree": 0, "too_close_to_tell": 1}, "mean_difference": -13.0, "mean_absolute_difference_as_percent_of_the_mean_size": 7.4, "mean_absolute_difference_in_changes_between_members_as_percent_of_their_mean_size": 123.3}, "LC-ωPBE-D3(BJ) against ωB97M-V": {"on_each_member's_sign": {"agree": 3, "disagree": 0}, "on_each_pair's_order": {"agree": 2, "disagree": 0, "too_close_to_tell": 1}, "mean_difference": 7.1, "mean_absolute_difference_as_percent_of_the_mean_size": 4.1, "mean_absolute_difference_in_changes_between_members_as_percent_of_their_mean_size": 62.4}, "ωB97M-V in C-PCM against ωB97M-V": {"on_each_member's_sign": {"agree": 3, "disagree": 0}, "on_each_pair's_order": {"agree": 2, "disagree": 0, "too_close_to_tell": 1}, "mean_difference": -2.33, "mean_absolute_difference_as_percent_of_the_mean_size": 1.9, "mean_absolute_difference_in_changes_between_members_as_percent_of_their_mean_size": 47.4}, "CCSD(T) against ωB97M-V": {"on_each_member's_sign": {"agree": 2, "disagree": 0}, "on_each_pair's_order": {"agree": 0, "disagree": 0, "too_close_to_tell": 1}, "mean_difference": 15.5, "mean_absolute_difference_as_percent_of_the_mean_size": 9.1, "mean_absolute_difference_in_changes_between_members_as_percent_of_their_mean_size": null}}}, {"quantity": "the path's highest free energy above the separate reactants at 25 °C, in kJ/mol", "methods_and_checks": ["Each cluster is a free molecule, whose name gives the bond that breaks after a dash, or as atoms 1 and 2 of its SMILES, and one step's rate isn't a film's etch rate. The functionals' values are def2-TZVPD single points by PySCF 2.15.1, in SMD water unless another continuum is named, on B3LYP-D4's structures, which a learned potential proposed, and with B3LYP-D4's vibrations. Any CCSD(T) is Psi4 1.11's DLPNO, with MP2's correction to the basis limit and ωB97M-V's solvation. The separate reactants are the cluster alone, and the etchant with its waters, each at 1 mol/L but for water, which is pure. Every method's barrier is along the path whose top is the lowest found by ωB97M-V, though it may start from a minimum beside that path, and every method's highest free energy is on that same path, which needn't be the lowest by the other methods. These calculations missed their check against measurements. ωB97M-V's barriers are 13 kJ/mol (17%) off on average for molecules in water, and order 49 of 53 clearly different pairs rightly, but its differences are about as far off as the measured ones are large. Against films' etch rates it's 27 kJ/mol (30%) off for Si, Ge and their compounds, and 44 (54%) too low for metals' oxides. It orders only 24 of 35 clear pairs of films rightly, and wrongly makes nitride faster than silica in dilute HF, and Ge slower than Si in H₂O₂."], "members": [{"member": "GeH₃–H", "ωB97M-V": 170.6, "PBE0-D3(BJ)": 161.1, "r²SCAN-D4": 151.9, "LC-ωPBE-D3(BJ)": 174.8, "CCSD(T)": 185.4, "ωB97M-V in C-PCM": 165.8}, {"member": "GeH₂(SiH₃)–H", "ωB97M-V": 169.9, "PBE0-D3(BJ)": 161.8, "r²SCAN-D4": 151.9, "LC-ωPBE-D3(BJ)": 174.5, "CCSD(T)": 186.1, "ωB97M-V in C-PCM": 166.2}, {"member": "Ge(SiH₃)₃–H", "ωB97M-V": 183.2, "PBE0-D3(BJ)": 188.0, "r²SCAN-D4": 180.9, "LC-ωPBE-D3(BJ)": 195.7, "ωB97M-V in C-PCM": 184.7}], "agreement": {"margin": 4.0, "all methods": {"on_each_member's_sign": {"agree": 3, "disagree": 0}, "on_each_pair's_order": {"agree": 2, "disagree": 0, "too_close_to_tell": 1}}, "PBE0-D3(BJ) against ωB97M-V": {"on_each_member's_sign": {"agree": 3, "disagree": 0}, "on_each_pair's_order": {"agree": 2, "disagree": 0, "too_close_to_tell": 1}, "mean_difference": -4.27, "mean_absolute_difference_as_percent_of_the_mean_size": 4.3, "mean_absolute_difference_in_changes_between_members_as_percent_of_their_mean_size": 107.5}, "r²SCAN-D4 against ωB97M-V": {"on_each_member's_sign": {"agree": 3, "disagree": 0}, "on_each_pair's_order": {"agree": 2, "disagree": 0, "too_close_to_tell": 1}, "mean_difference": -13.0, "mean_absolute_difference_as_percent_of_the_mean_size": 7.4, "mean_absolute_difference_in_changes_between_members_as_percent_of_their_mean_size": 123.3}, "LC-ωPBE-D3(BJ) against ωB97M-V": {"on_each_member's_sign": {"agree": 3, "disagree": 0}, "on_each_pair's_order": {"agree": 2, "disagree": 0, "too_close_to_tell": 1}, "mean_difference": 7.1, "mean_absolute_difference_as_percent_of_the_mean_size": 4.1, "mean_absolute_difference_in_changes_between_members_as_percent_of_their_mean_size": 62.4}, "ωB97M-V in C-PCM against ωB97M-V": {"on_each_member's_sign": {"agree": 3, "disagree": 0}, "on_each_pair's_order": {"agree": 2, "disagree": 0, "too_close_to_tell": 1}, "mean_difference": -2.33, "mean_absolute_difference_as_percent_of_the_mean_size": 1.9, "mean_absolute_difference_in_changes_between_members_as_percent_of_their_mean_size": 47.4}, "CCSD(T) against ωB97M-V": {"on_each_member's_sign": {"agree": 2, "disagree": 0}, "on_each_pair's_order": {"agree": 0, "disagree": 0, "too_close_to_tell": 1}, "mean_difference": 15.5, "mean_absolute_difference_as_percent_of_the_mean_size": 9.1, "mean_absolute_difference_in_changes_between_members_as_percent_of_their_mean_size": null}}}]}